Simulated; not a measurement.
{"series": "Wet etching by HO₂⁻, as an oxidant, with 3 further water molecules: Si–H, with F or GeH₃ on the centre", "what_changes": "the number of GeH₃ groups on the centre", "about": "These values are gathered from the members' own records, and the series may have further members that aren't given here. A pair of members is compared in the methods that have both. The methods disagree on it if two put it in opposite orders, each by more than any stated margin, and it's otherwise too close to tell if one is within that margin. Signs are counted likewise. A percentage is null where the mean size is within the margin. Agreement between methods doesn't show that they're right.", "quantities": [{"quantity": "the free-energy barrier at 25 °C, in kJ/mol, as the largest rise from the separate reactants, their complex or an intermediate", "methods_and_checks": ["Each cluster is a free molecule, whose name gives the bond that breaks after a dash, or as atoms 1 and 2 of its SMILES, and one step's rate isn't a film's etch rate. The functionals' values are def2-TZVPD single points by PySCF 2.15.1, in SMD water unless another continuum is named, on B3LYP-D4's structures, which a learned potential proposed, and with B3LYP-D4's vibrations. Any CCSD(T) is Psi4 1.11's DLPNO, with MP2's correction to the basis limit and ωB97M-V's solvation. The separate reactants are the cluster alone, and the etchant with its waters, each at 1 mol/L but for water, which is pure. Every method's barrier is along the path whose top is the lowest found by ωB97M-V, though it may start from a minimum beside that path, and every method's highest free energy is on that same path, which needn't be the lowest by the other methods. These calculations missed their check against measurements. ωB97M-V's barriers are 13 kJ/mol (17%) off on average for molecules in water, and order 49 of 53 clearly different pairs rightly, but its differences are about as far off as the measured ones are large. Against films' etch rates it's 27 kJ/mol (30%) off for Si, Ge and their compounds, and 44 (54%) too low for metals' oxides. It orders only 24 of 35 clear pairs of films rightly, and wrongly makes nitride faster than silica in dilute HF, and Ge slower than Si in H₂O₂.", "In our oxidations by peroxides, ωB97M-V is on average 14 kJ/mol (about 12% of the barrier) above CCSD(T) at 100 highest saddles whose O–O is over 1.7 Å, by up to 49, but on average level with it at 292 shorter ones. So a barrier with a long O–O is probably too high, and its choice between two mechanisms with unlike O–O lengths is unreliable.", "The products' complex is the lowest oxidised form that was found, which may lie further steps beyond the last saddle."], "members": [{"member": "SiF₃–H", "note": "Oxidation in several steps.", "ωB97M-V": 86.6, "PBE0-D3(BJ)": 64.5, "r²SCAN-D4": 28.8, "LC-ωPBE-D3(BJ)": 107.2, "CCSD(T)": 64.8, "ωB97M-V in C-PCM": 88.5}, {"member": "Si(GeH₃)F₂–H", "note": "Oxidation in several steps.", "ωB97M-V": 79.2, "PBE0-D3(BJ)": 55.9, "LC-ωPBE-D3(BJ)": 98.4, "ωB97M-V in C-PCM": 85.9}, {"member": "Si(GeH₃)₃–H", "note": "Oxidation in several steps.", "ωB97M-V": 107.5, "PBE0-D3(BJ)": 92.0, "r²SCAN-D4": 58.2, "LC-ωPBE-D3(BJ)": 136.2, "ωB97M-V in C-PCM": 99.2}]}, {"quantity": "the path's highest free energy above the separate reactants at 25 °C, in kJ/mol", "methods_and_checks": ["Each cluster is a free molecule, whose name gives the bond that breaks after a dash, or as atoms 1 and 2 of its SMILES, and one step's rate isn't a film's etch rate. The functionals' values are def2-TZVPD single points by PySCF 2.15.1, in SMD water unless another continuum is named, on B3LYP-D4's structures, which a learned potential proposed, and with B3LYP-D4's vibrations. Any CCSD(T) is Psi4 1.11's DLPNO, with MP2's correction to the basis limit and ωB97M-V's solvation. The separate reactants are the cluster alone, and the etchant with its waters, each at 1 mol/L but for water, which is pure. Every method's barrier is along the path whose top is the lowest found by ωB97M-V, though it may start from a minimum beside that path, and every method's highest free energy is on that same path, which needn't be the lowest by the other methods. These calculations missed their check against measurements. ωB97M-V's barriers are 13 kJ/mol (17%) off on average for molecules in water, and order 49 of 53 clearly different pairs rightly, but its differences are about as far off as the measured ones are large. Against films' etch rates it's 27 kJ/mol (30%) off for Si, Ge and their compounds, and 44 (54%) too low for metals' oxides. It orders only 24 of 35 clear pairs of films rightly, and wrongly makes nitride faster than silica in dilute HF, and Ge slower than Si in H₂O₂.", "In our oxidations by peroxides, ωB97M-V is on average 14 kJ/mol (about 12% of the barrier) above CCSD(T) at 100 highest saddles whose O–O is over 1.7 Å, by up to 49, but on average level with it at 292 shorter ones. So a barrier with a long O–O is probably too high, and its choice between two mechanisms with unlike O–O lengths is unreliable.", "The products' complex is the lowest oxidised form that was found, which may lie further steps beyond the last saddle."], "members": [{"member": "SiF₃–H", "ωB97M-V": 29.8, "PBE0-D3(BJ)": 31.8, "r²SCAN-D4": 27.6, "LC-ωPBE-D3(BJ)": 51.4, "CCSD(T)": 31.2, "ωB97M-V in C-PCM": 34.2}, {"member": "Si(GeH₃)F₂–H", "ωB97M-V": 39.3, "LC-ωPBE-D3(BJ)": 63.0, "ωB97M-V in C-PCM": 40.3}, {"member": "Si(GeH₃)₃–H", "ωB97M-V": 107.5, "PBE0-D3(BJ)": 92.0, "r²SCAN-D4": 58.2, "LC-ωPBE-D3(BJ)": 136.2, "ωB97M-V in C-PCM": 99.2}]}]}